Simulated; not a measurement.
{"material": "Pnnm Zr₂Se(100) on Fd-3m La₂Hf₂O₇(110)", "family": "metals on semiconductors and insulators", "design": {"substrate": "La2Hf2O7", "film": "Zr2Se", "fit": 1}, "method": "One abrupt interface between two stoichiometric slabs in vacuum, at 0 K, with the film strained to the substrate. Indices are on the axes of each space group's standard setting. Each crystal was relaxed beforehand in r²SCAN+rVV10 in VASP. The learned potential PET-MAD ranked its faces and endings, and with D3 chose the arrangement, and but for magnetic metals and some other magnets set the film's thinning and inner displacements and each slab's far face, which DFT holds as they are. r²SCAN+rVV10 in our DFT code (PAW, 480 eV, dipole correction) relaxed up to 6 Å on each side of the interface, and the same atoms of each slab alone, for up to three pairs of endings. The values are those of the pair with the highest work of separation less the cost of its two cuts, which is the potential's less what the bare slabs gain in DFT. Band edges are those of the unstrained bulk crystals in HSE06, plus any spin–orbit shift from r²SCAN in VASP, lined up by the atoms' potentials in each slab's middle, and followed to the interface along any field there.", "check_against_measurements": {"summary": "The barriers were compared with published measurements on 249 pairs, whatever face was measured and with a pair's two barriers related by its measured gap, and were 0.45 eV off for electrons and 0.53 for holes (root mean square), with the largest misses on wide gaps. Their differences between two substrates under one metal beat predicting none, though for electrons only narrowly without the gaps of over 5 eV, but those between two metals on one substrate didn't: they were 0.44 eV off against 0.38, though 70% of those measured at 0.2 eV or more had the right sign. The works were compared with those of 62 pairs, mostly from liquid drops on ceramics or glass and then raised by 28% (the median by which the solid metals' calculated surface energies exceed their liquids' measured surface tensions), and were 0.76 J/m² too high on average, most of all on nitrides, SiC and diamond, and their differences were worse than predicting none (1.04 against 0.54 J/m²). The dipole is unchecked. Where two metals' barriers were calculated to differ by 0.65 eV or more, the measured difference was typically a third of that, so a ranking of metals is the calculation's, and may not hold in real contacts. The 25 electron barriers that were calculated at 0.6 eV or less, with 1.5 eV or more for holes, were 0.5 eV too low on average. About a fifth of the library was added after this comparison: most of its magnets, ordered alloys and semimetals, every crystal of over 24 atoms, and those with Pr, Nd or a noble gas. Eleven electron barriers with those metals, seven of them Cr's, were then 0.77 eV off, or 0.43 without Cr on BN, which was 2.2 eV too low. Three more were stopped unfinished.", "properties": {"electron barrier": {"bar": "missed, with an error in a change of substrate of 0.63 eV, against a bar of 0.40 and 1.31 for predicting no change", "least_change_taken_as_resolved": "0.65 eV"}, "hole barrier": {"bar": "missed, with an error in a change of substrate of 0.80 eV, against a bar of 0.40 and 1.71 for predicting no change", "least_change_taken_as_resolved": "0.8 eV"}}, "failed": {"a barrier's change between two metals on one substrate": "an error of 0.44 eV, against a bar of 0.40 and 0.38 for predicting no change", "work of separation": "an error in a change of 1.04 J/m², against a bar of 0.45 and 0.54 for predicting no change"}}, "known_limit": "Against measurements of liquid metals on crystals with a gap, this method's works of separation did worse than predicting no change. They are those of ideal, clean faces, and can be many times the measured ones, above all on diamond, SiC and nitrides. Our DFT code often warns that a k-mesh, which is shifted off Γ, lacks the crystal's symmetry. For 107 bulk crystals with that warning, the HSE06 gaps were within 0.1 eV of VASP's. Its effect on the slabs is untested.", "warnings": ["Only those faces of Zr₂Se that have small cells were tried, so it may have one of lower energy.", "Nothing tests how far the two crystals would react in time, or whether this interface could be grown. Other faces, endings or oxygen contents can give very different values."], "caution": "Some of these results are doubtful; see the notes after them.", "substrate": {"formula": "La2Hf2O7", "space_group": "Fd-3m", "lattice_lengths_A": [10.736, 10.736, 10.736], "face": "(110)", "cells_in_the_ending": 1, "outer_planes_before_relaxing": "O₂, LaHf at 0.3 Å, O₂ at 0.7 Å, La₂Hf₂O₆ at 2.2 Å (the cut goes through a plane of O₄, and leaves it partly filled, with O₂)", "on_the_relaxed_bare_face": "each element's outermost atom lies at a depth of 0.0 Å for O, 0.2 Å for La and 0.3 Å for Hf", "hse06_gap_eV": 5.9, "r2scan_rvv10_gap_without_spin_orbit_coupling_eV": 4.76, "spin_orbit_coupling_included": true, "bare_ionisation_energy_eV": 6.66, "bare_electron_affinity_eV": 0.76}, "film": {"formula": "Zr2Se", "space_group": "Pnnm", "lattice_lengths_A": [12.661, 15.819, 3.618], "face": "(100)", "cells_in_the_ending": 1, "outer_planes_before_relaxing": "Se, ZrSe at 0.8 Å, Zr at 1.3 Å, Zr at 1.7 Å (the cut goes through a plane of Se₂, and leaves it partly filled, with Se)", "on_the_relaxed_bare_face": "each element's outermost atom lies at a depth of 0.0 Å for Se and 0.9 Å for Zr", "note": "The lattice lengths are the unstrained crystal's, and the bare levels the strained film's.", "bare_work_function_eV": 3.97}, "fit": "3 cells of Zr₂Se(100) on 2 of La₂Hf₂O₇(110), with [001] along [001], in 163.0 Å² and 328 atoms; the film is strained by −1.1% and −4.0% in the plane and +2.1% along its normal", "values": {"electron_barrier_eV": 1.91, "hole_barrier_eV": 4.0, "work_of_separation_J_per_m2": 0.74, "shortest_distance_across_A": 2.03, "interface_dipole_eV": 1.3}, "standard_errors": {}, "definitions": {"electron_barrier_eV": "The substrate's conduction edge less the Fermi level.", "hole_barrier_eV": "The Fermi level less the substrate's valence edge.", "work_of_separation_J_per_m2": "The energy to part the interface into two relaxed slabs, with the film still strained.", "shortest_distance_across_A": "The shortest distance between an atom of the substrate and one of the film.", "interface_dipole_eV": "How far joining raises the film's levels against the substrate's, from where a common vacuum level puts them."}, "search": ["the learned potential PET-MAD, with D3's dispersion, relaxed 32 placings, and has a work of separation of 0.76 J/m² for this one", "La₂Hf₂O₇ ends, before relaxing and in one cell of its face, in O₂, LaHf at 0.3 Å, O₂ at 0.7 Å, La₂Hf₂O₆ at 2.2 Å (the cut goes through a plane of O₄, and leaves it partly filled, with O₂)", "Zr₂Se ends, before relaxing and in one cell of its face, in Se, ZrSe at 0.8 Å, Zr at 1.3 Å, Zr at 1.7 Å (the cut goes through a plane of Se₂, and leaves it partly filled, with Se)"], "other_endings": [], "bonding": "shortest distance across 2.03 Å (Zr–O, the film's atom first); contacts within 1.17 times their covalent radii and 0.7 Å of both atoms' shortest: Zr–O 2.5 per nm² at 2.03–2.26 Å, Se–La 1.2 per nm² at 2.67–3.48 Å, Se–Hf 0.6 per nm² at 2.75 Å, Zr–La 1.2 per nm² at 3.77–4.28 Å", "structure": {"cell_A": [[0.0, 10.736, 0.0], [-15.183, 0.0, 0.0], [0.0, 0.0, 48.0]], "symbols": "O O La Hf O O La La Hf Hf O O O O O O O O O O La La Hf Hf O O O O La La Hf Hf O O O O O O O O O O La La Hf Hf O O O O La La Hf Hf O O O O O O O O O O La La Hf Hf O O O O La La Hf Hf O O O O O O O O O O La La Hf Hf O O O O La La Hf Hf O O O O O O O O La Hf O O O O La Hf O O La La Hf Hf O O O O O O O O O O La La Hf Hf O O O O La La Hf Hf O O O O O O O O O O La La Hf Hf O O O O La La Hf Hf O O O O O O O O O O La La Hf Hf O O O O La La Hf Hf O O O O O O O O O O La La Hf Hf O O O O La La Hf Hf O O O O O O O O La Hf O O Se Zr Se Zr Zr Zr Se Zr Zr Zr Zr Se Zr Zr Zr Se Zr Se Se Zr Se Zr Zr Zr Se Zr Zr Zr Zr Se Zr Zr Zr Se Zr Se Se Zr Se Zr Zr Zr Se Zr Zr Zr Zr Se Zr Zr Zr Se Zr Se Se Zr Se Zr Zr Zr Se Zr Zr Zr Zr Se Zr Zr Zr Se Zr Se Se Zr Se Zr Zr Zr Se Zr Zr Zr Zr Se Zr Zr Zr Se Zr Se Se Zr Se Zr Zr Zr Se Zr Zr Zr Zr Se Zr Zr Zr Se Zr Se", "substrate_atoms": 220, "positions_from_the_learned_potential_A": [[-1.69, 8.11, 7.19], [-5.9, 8.11, 7.18], [-3.8, 9.57, 7.39], [-0.0, 9.23, 7.52], [-6.12, 0.01, 7.74], [-1.47, 0.01, 7.74], [-5.67, 6.7, 9.15], [-1.92, 6.7, 9.15], [-5.79, 1.2, 9.34], [-1.8, 1.2, 9.34], [-3.8, 8.3, 9.21], [-15.18, 5.51, 9.29], [-15.18, 2.12, 9.27], [-3.8, 0.72, 9.02], [-15.18, 8.55, 9.34], [-3.8, 5.18, 9.26], [-6.01, 10.7, 10.84], [-5.34, 2.7, 10.71], [-2.26, 2.7, 10.7], [-1.58, 10.7, 10.85], [-0.0, 4.04, 11.01], [-3.8, 9.26, 11.25], [-7.59, 9.32, 11.23], [-3.8, 4.1, 11.03], [-1.58, 8.07, 11.52], [-2.24, 5.36, 11.53], [-5.36, 5.36, 11.53], [-6.01, 8.07, 11.52], [-1.9, 1.34, 13.05], [-5.69, 1.34, 13.05], [-1.9, 6.71, 13.05], [-5.69, 6.71, 13.05], [-0.0, 2.68, 13.05], [-3.8, 10.74, 13.05], [-3.8, 7.57, 13.05], [-7.59, 5.85, 13.05], [-3.8, 3.16, 13.05], [-7.59, 10.26, 13.05], [-2.24, 5.37, 14.61], [-1.56, 8.05, 14.61], [-6.03, 8.05, 14.61], [-5.35, 5.37, 14.61], [-3.8, 9.39, 14.95], [-7.59, 4.03, 14.95], [-3.8, 4.03, 14.95], [-7.59, 9.39, 14.95], [-5.35, 2.68, 15.29], [-6.03, 10.74, 15.29], [-1.56, 10.74, 15.29], [-2.24, 2.68, 15.29], [-5.69, 6.71, 16.85], [-1.9, 6.71, 16.85], [-5.69, 1.34, 16.85], [-1.9, 1.34, 16.85], [-3.8, 8.05, 16.85], [-7.59, 5.37, 16.85], [-7.59, 2.2, 16.85], [-3.8, 0.48, 16.85], [-7.59, 8.53, 16.85], [-3.8, 4.89, 16.85], [-6.03, 0.0, 18.41], [-5.35, 2.68, 18.41], [-2.24, 2.68, 18.41], [-1.56, 0.0, 18.41], [-7.59, 4.03, 18.75], [-3.8, 9.39, 18.75], [-7.59, 9.39, 18.75], [-3.8, 4.03, 18.75], [-1.56, 8.05, 19.09], [-2.24, 5.37, 19.09], [-5.35, 5.37, 19.09], [-6.03, 8.05, 19.09], [-1.92, 1.4, 20.6], [-5.66, 1.42, 20.6], [-1.89, 6.68, 20.62], [-5.7, 6.67, 20.62], [-7.58, 2.71, 20.7], [-3.8, 0.0, 20.66], [-3.8, 7.56, 20.66], [-7.58, 5.85, 20.62], [-3.82, 3.2, 20.69], [-7.62, 10.27, 20.68], [-2.24, 5.37, 22.17], [-1.58, 8.06, 22.2], [-6.04, 8.05, 22.2], [-5.38, 5.37, 22.2], [-3.8, 9.23, 22.45], [-7.54, 4.03, 22.71], [-3.8, 4.12, 22.69], [-7.59, 9.34, 22.5], [-5.34, 2.72, 23.01], [-5.96, 10.7, 22.89], [-1.62, 10.72, 22.89], [-2.25, 2.74, 22.98], [-5.66, 6.73, 24.47], [-1.93, 6.77, 24.5], [-5.73, 1.23, 24.37], [-1.81, 1.28, 24.35], [-3.88, 8.38, 24.59], [-7.57, 5.49, 24.45], [-7.55, 2.14, 24.52], [-3.77, 0.97, 24.89], [-7.54, 8.59, 24.44], [-3.81, 5.24, 24.43], [-6.07, 10.71, 25.97], [-1.44, 0.02, 25.92], [-3.58, 9.73, 26.48], [-7.56, 9.39, 26.26], [-1.72, 8.16, 26.45], [-6.13, 8.0, 26.88], [-9.28, 8.11, 7.19], [-13.5, 8.11, 7.18], [-11.39, 9.57, 7.39], [-7.59, 9.23, 7.52], [-13.71, 0.01, 7.74], [-9.07, 0.01, 7.74], [-13.26, 6.7, 9.15], [-9.52, 6.7, 9.15], [-13.38, 1.2, 9.34], [-9.4, 1.2, 9.34], [-11.39, 8.3, 9.21], [-7.59, 5.51, 9.29], [-7.59, 2.12, 9.27], [-11.39, 0.72, 9.02], [-7.59, 8.55, 9.34], [-11.39, 5.18, 9.26], [-13.6, 10.7, 10.84], [-12.93, 2.7, 10.71], [-9.85, 2.7, 10.7], [-9.17, 10.7, 10.85], [-7.59, 4.04, 11.01], [-11.39, 9.26, 11.25], [-0.0, 9.32, 11.23], [-11.39, 4.1, 11.03], [-9.17, 8.07, 11.52], [-9.83, 5.36, 11.53], [-12.95, 5.36, 11.53], [-13.6, 8.07, 11.52], [-9.49, 1.34, 13.05], [-13.29, 1.34, 13.05], [-9.49, 6.71, 13.05], [-13.29, 6.71, 13.05], [-7.59, 2.68, 13.05], [-11.39, 10.74, 13.05], [-11.39, 7.57, 13.05], [0.0, 5.85, 13.05], [-11.39, 3.16, 13.05], [0.0, 10.26, 13.05], [-9.83, 5.37, 14.61], [-9.15, 8.05, 14.61], [-13.63, 8.05, 14.61], [-12.95, 5.37, 14.61], [-11.39, 9.39, 14.95], [0.0, 4.03, 14.95], [-11.39, 4.03, 14.95], [0.0, 9.39, 14.95], [-12.95, 2.68, 15.29], [-13.63, 10.74, 15.29], [-9.15, 10.74, 15.29], [-9.83, 2.68, 15.29], [-13.29, 6.71, 16.85], [-9.49, 6.71, 16.85], [-13.29, 1.34, 16.85], [-9.49, 1.34, 16.85], [-11.39, 8.05, 16.85], [0.0, 5.37, 16.85], [0.0, 2.2, 16.85], [-11.39, 0.48, 16.85], [0.0, 8.53, 16.85], [-11.39, 4.89, 16.85], [-13.63, 0.0, 18.41], [-12.95, 2.68, 18.41], [-9.83, 2.68, 18.41], [-9.15, 0.0, 18.41], [0.0, 4.03, 18.75], [-11.39, 9.39, 18.75], [0.0, 9.39, 18.75], [-11.39, 4.03, 18.75], [-9.15, 8.05, 19.09], [-9.83, 5.37, 19.09], [-12.95, 5.37, 19.09], [-13.63, 8.05, 19.09], [-9.51, 1.42, 20.58], [-13.27, 1.41, 20.59], [-9.46, 6.66, 20.62], [-13.31, 6.66, 20.62], [-0.01, 2.71, 20.68], [-11.37, 0.02, 20.64], [-11.38, 7.53, 20.62], [-0.0, 5.84, 20.64], [-11.36, 3.18, 20.67], [-0.03, 10.3, 20.65], [-9.82, 5.36, 22.19], [-9.14, 8.05, 22.19], [-13.65, 8.15, 22.01], [-12.93, 5.41, 22.23], [-11.45, 9.16, 22.32], [-0.04, 4.09, 22.67], [-11.39, 4.1, 22.65], [-0.0, 9.35, 22.46], [-12.98, 2.75, 22.89], [-13.58, 0.0, 22.85], [-9.18, 10.66, 23.05], [-9.78, 2.72, 22.98], [-13.23, 6.44, 24.78], [-9.53, 6.63, 24.45], [-13.41, 1.32, 24.28], [-9.39, 1.33, 24.38], [-11.51, 8.01, 24.31], [-0.05, 5.48, 24.46], [-0.01, 2.21, 24.46], [-11.4, 1.0, 24.68], [-15.07, 8.48, 24.36], [-11.34, 5.01, 24.46], [-13.7, 10.69, 25.77], [-9.1, 0.21, 26.23], [-11.57, 9.68, 25.84], [-0.03, 9.26, 26.16], [-9.35, 8.13, 26.41], [-13.51, 8.06, 26.69], [-3.81, 0.6, 40.82], [-2.01, 9.55, 39.91], [-7.4, 0.6, 40.01], [-5.4, 9.55, 39.44], [-13.67, 9.55, 38.93], [-11.33, 0.6, 38.71], [-0.54, 0.6, 38.54], [-8.79, 9.55, 38.51], [-3.36, 0.6, 37.93], [-6.69, 0.6, 37.18], [-1.17, 9.55, 36.5], [-9.47, 0.6, 36.59], [-13.81, 0.6, 36.44], [-11.44, 9.55, 36.03], [-4.68, 9.55, 35.66], [-2.72, 0.6, 35.18], [-8.13, 9.55, 35.01], [-13.85, 9.55, 34.4], [-6.26, 0.6, 34.28], [-0.55, 0.61, 33.67], [-10.33, 9.56, 33.6], [-12.28, 0.62, 33.03], [-3.88, 0.6, 32.69], [-6.26, 9.51, 32.15], [-1.89, 9.54, 32.1], [-8.79, 0.6, 32.18], [-14.28, 9.51, 31.55], [-11.0, 9.5, 30.99], [-1.32, 0.65, 30.21], [-8.25, 9.52, 30.21], [-3.97, 9.43, 30.21], [-6.24, 0.52, 29.48], [-13.05, 0.7, 29.39], [-15.03, 9.66, 28.86], [-9.32, 0.58, 28.39], [-11.35, 9.65, 28.5], [-3.81, 4.18, 40.82], [-2.01, 2.39, 39.91], [-7.4, 4.18, 40.01], [-5.4, 2.39, 39.44], [-13.67, 2.39, 38.93], [-11.33, 4.18, 38.71], [-0.54, 4.18, 38.54], [-8.79, 2.39, 38.51], [-3.36, 4.18, 37.93], [-6.69, 4.18, 37.18], [-1.17, 2.39, 36.5], [-9.47, 4.18, 36.59], [-13.81, 4.18, 36.44], [-11.44, 2.39, 36.03], [-4.68, 2.39, 35.66], [-2.72, 4.18, 35.18], [-8.13, 2.39, 35.01], [-13.85, 2.39, 34.4], [-6.26, 4.18, 34.28], [-0.55, 4.18, 33.67], [-10.33, 2.41, 33.52], [-12.3, 4.2, 33.02], [-3.89, 4.19, 32.66], [-6.26, 2.38, 32.18], [-1.93, 2.41, 32.12], [-8.82, 4.18, 32.12], [-14.34, 2.42, 31.51], [-10.95, 2.41, 30.76], [-1.28, 4.18, 30.16], [-8.18, 2.34, 30.12], [-3.84, 2.36, 30.01], [-6.19, 4.15, 29.68], [-13.03, 4.18, 29.22], [-15.06, 2.39, 28.65], [-9.61, 4.16, 28.76], [-11.41, 2.34, 27.86], [-3.81, 7.76, 40.82], [-2.01, 5.97, 39.91], [-7.4, 7.76, 40.01], [-5.4, 5.97, 39.44], [-13.67, 5.97, 38.93], [-11.33, 7.76, 38.71], [-0.54, 7.76, 38.54], [-8.79, 5.97, 38.51], [-3.36, 7.76, 37.93], [-6.69, 7.76, 37.18], [-1.17, 5.97, 36.5], [-9.47, 7.76, 36.59], [-13.81, 7.76, 36.44], [-11.44, 5.97, 36.03], [-4.68, 5.97, 35.66], [-2.72, 7.76, 35.18], [-8.13, 5.97, 35.01], [-13.85, 5.97, 34.4], [-6.26, 7.76, 34.28], [-0.55, 7.76, 33.67], [-10.33, 5.94, 33.52], [-12.27, 7.74, 33.14], [-3.83, 7.74, 32.77], [-6.25, 6.02, 32.14], [-1.88, 5.97, 32.09], [-8.83, 7.74, 32.18], [-14.3, 6.0, 31.42], [-11.02, 5.99, 30.71], [-1.29, 7.73, 30.11], [-8.2, 6.03, 30.1], [-3.91, 6.06, 30.14], [-6.36, 7.84, 28.88], [-13.13, 7.69, 28.83], [-15.14, 5.89, 28.56], [-9.49, 7.79, 28.44], [-11.38, 5.88, 27.73]], "relaxed_positions_A": [[-1.69, 8.11, 7.19], [-5.9, 8.11, 7.18], [-3.8, 9.57, 7.39], [-0.0, 9.23, 7.52], [-6.12, 0.01, 7.74], [-1.47, 0.01, 7.74], [-5.67, 6.7, 9.15], [-1.92, 6.7, 9.15], [-5.79, 1.2, 9.34], [-1.8, 1.2, 9.34], [-3.8, 8.3, 9.21], [-15.18, 5.51, 9.29], [-15.18, 2.12, 9.27], [-3.8, 0.72, 9.02], [-15.18, 8.55, 9.34], [-3.8, 5.18, 9.26], [-6.01, 10.7, 10.84], [-5.34, 2.7, 10.71], [-2.26, 2.7, 10.7], [-1.58, 10.7, 10.85], [-0.0, 4.04, 11.01], [-3.8, 9.26, 11.25], [-7.59, 9.32, 11.23], [-3.8, 4.1, 11.03], [-1.58, 8.07, 11.52], [-2.24, 5.36, 11.53], [-5.36, 5.36, 11.53], [-6.01, 8.07, 11.52], [-1.9, 1.34, 13.05], [-5.69, 1.34, 13.05], [-1.9, 6.71, 13.05], [-5.69, 6.71, 13.05], [0.0, 2.68, 13.05], [-3.8, 10.74, 13.05], [-3.8, 7.57, 13.05], [-7.59, 5.85, 13.05], [-3.8, 3.16, 13.05], [-7.59, 10.26, 13.05], [-2.24, 5.37, 14.61], [-1.56, 8.05, 14.61], [-6.03, 8.05, 14.61], [-5.35, 5.37, 14.61], [-3.8, 9.39, 14.95], [-7.59, 4.03, 14.95], [-3.8, 4.03, 14.95], [-7.59, 9.39, 14.95], [-5.35, 2.68, 15.29], [-6.03, 10.74, 15.29], [-1.56, 10.74, 15.29], [-2.24, 2.68, 15.29], [-5.69, 6.71, 16.85], [-1.9, 6.71, 16.85], [-5.69, 1.34, 16.85], [-1.9, 1.34, 16.85], [-3.8, 8.05, 16.85], [-7.59, 5.37, 16.85], [-7.59, 2.2, 16.85], [-3.8, 0.48, 16.85], [-7.59, 8.53, 16.85], [-3.8, 4.89, 16.85], [-6.03, 0.0, 18.41], [-5.35, 2.68, 18.41], [-2.24, 2.68, 18.41], [-1.56, 0.0, 18.41], [-7.59, 4.03, 18.75], [-3.8, 9.39, 18.75], [-7.59, 9.39, 18.75], [-3.8, 4.03, 18.75], [-1.56, 8.05, 19.09], [-2.24, 5.37, 19.09], [-5.35, 5.37, 19.09], [-6.03, 8.05, 19.09], [-1.92, 1.41, 20.64], [-5.65, 1.42, 20.64], [-1.89, 6.68, 20.64], [-5.7, 6.67, 20.64], [-7.59, 2.71, 20.68], [-3.8, -0.0, 20.66], [-3.8, 7.56, 20.65], [-7.59, 5.85, 20.61], [-3.8, 3.19, 20.68], [-7.62, 10.27, 20.68], [-2.23, 5.36, 22.17], [-1.58, 8.06, 22.21], [-6.04, 8.04, 22.2], [-5.37, 5.35, 22.18], [-3.82, 9.23, 22.47], [-7.53, 4.04, 22.71], [-3.79, 4.13, 22.69], [-7.58, 9.32, 22.51], [-5.34, 2.71, 22.96], [-5.96, 10.71, 22.88], [-1.62, 10.72, 22.9], [-2.25, 2.73, 22.95], [-5.66, 6.7, 24.65], [-1.92, 6.76, 24.55], [-5.73, 1.24, 24.36], [-1.81, 1.28, 24.35], [-3.87, 8.32, 24.58], [-7.57, 5.5, 24.43], [-7.55, 2.16, 24.48], [-3.77, 0.94, 24.82], [-7.56, 8.55, 24.44], [-3.8, 5.21, 24.44], [-6.08, 10.67, 25.86], [-1.44, 0.03, 25.91], [-3.61, 9.73, 26.47], [-7.57, 9.4, 26.25], [-1.71, 8.15, 26.48], [-6.11, 8.01, 26.84], [-9.28, 8.11, 7.19], [-13.5, 8.11, 7.18], [-11.39, 9.57, 7.39], [-7.59, 9.23, 7.52], [-13.71, 0.01, 7.74], [-9.07, 0.01, 7.74], [-13.26, 6.7, 9.15], [-9.52, 6.7, 9.15], [-13.38, 1.2, 9.34], [-9.4, 1.2, 9.34], [-11.39, 8.3, 9.21], [-7.59, 5.51, 9.29], [-7.59, 2.12, 9.27], [-11.39, 0.72, 9.02], [-7.59, 8.55, 9.34], [-11.39, 5.18, 9.26], [-13.6, 10.7, 10.84], [-12.93, 2.7, 10.71], [-9.85, 2.7, 10.7], [-9.17, 10.7, 10.85], [-7.59, 4.04, 11.01], [-11.39, 9.26, 11.25], [-0.0, 9.32, 11.23], [-11.39, 4.1, 11.03], [-9.17, 8.07, 11.52], [-9.83, 5.36, 11.53], [-12.95, 5.36, 11.53], [-13.6, 8.07, 11.52], [-9.49, 1.34, 13.05], [-13.29, 1.34, 13.05], [-9.49, 6.71, 13.05], [-13.29, 6.71, 13.05], [-7.59, 2.68, 13.05], [-11.39, 10.74, 13.05], [-11.39, 7.57, 13.05], [0.0, 5.85, 13.05], [-11.39, 3.16, 13.05], [0.0, 10.26, 13.05], [-9.83, 5.37, 14.61], [-9.15, 8.05, 14.61], [-13.63, 8.05, 14.61], [-12.95, 5.37, 14.61], [-11.39, 9.39, 14.95], [0.0, 4.03, 14.95], [-11.39, 4.03, 14.95], [0.0, 9.39, 14.95], [-12.95, 2.68, 15.29], [-13.63, 10.74, 15.29], [-9.15, 10.74, 15.29], [-9.83, 2.68, 15.29], [-13.29, 6.71, 16.85], [-9.49, 6.71, 16.85], [-13.29, 1.34, 16.85], [-9.49, 1.34, 16.85], [-11.39, 8.05, 16.85], [0.0, 5.37, 16.85], [0.0, 2.2, 16.85], [-11.39, 0.48, 16.85], [0.0, 8.53, 16.85], [-11.39, 4.89, 16.85], [-13.63, 0.0, 18.41], [-12.95, 2.68, 18.41], [-9.83, 2.68, 18.41], [-9.15, 0.0, 18.41], [0.0, 4.03, 18.75], [-11.39, 9.39, 18.75], [0.0, 9.39, 18.75], [-11.39, 4.03, 18.75], [-9.15, 8.05, 19.09], [-9.83, 5.37, 19.09], [-12.95, 5.37, 19.09], [-13.63, 8.05, 19.09], [-9.51, 1.41, 20.64], [-13.27, 1.41, 20.63], [-9.46, 6.66, 20.63], [-13.31, 6.66, 20.64], [-0.01, 2.72, 20.68], [-11.38, 0.01, 20.65], [-11.38, 7.54, 20.61], [-0.01, 5.85, 20.62], [-11.36, 3.18, 20.67], [-0.04, 10.3, 20.65], [-9.82, 5.37, 22.19], [-9.15, 8.05, 22.18], [-13.66, 8.16, 21.98], [-12.93, 5.41, 22.23], [-11.46, 9.15, 22.34], [-0.02, 4.1, 22.68], [-11.39, 4.11, 22.66], [-0.01, 9.34, 22.47], [-12.98, 2.74, 22.87], [-13.6, 0.0, 22.85], [-9.17, 10.67, 23.04], [-9.79, 2.71, 22.95], [-13.21, 6.41, 24.92], [-9.52, 6.64, 24.48], [-13.4, 1.32, 24.28], [-9.39, 1.34, 24.38], [-11.53, 8.0, 24.32], [-0.02, 5.48, 24.48], [-0.01, 2.22, 24.43], [-11.4, 0.98, 24.64], [-15.08, 8.48, 24.37], [-11.34, 4.99, 24.49], [-13.71, 10.7, 25.76], [-9.09, 0.22, 26.22], [-11.56, 9.68, 25.86], [-0.03, 9.27, 26.17], [-9.36, 8.14, 26.43], [-13.5, 8.09, 26.71], [-3.84, 0.65, 40.86], [-2.04, 9.59, 39.95], [-7.43, 0.65, 40.05], [-5.43, 9.59, 39.48], [-13.7, 9.59, 38.97], [-11.35, 0.65, 38.74], [-0.57, 0.65, 38.57], [-8.82, 9.59, 38.55], [-3.38, 0.65, 37.97], [-6.72, 0.64, 37.22], [-1.19, 9.59, 36.54], [-9.5, 0.65, 36.63], [-13.84, 0.65, 36.48], [-11.47, 9.59, 36.07], [-4.71, 9.59, 35.7], [-2.75, 0.65, 35.22], [-8.16, 9.59, 35.05], [-13.88, 9.59, 34.44], [-6.28, 0.64, 34.32], [-0.57, 0.65, 33.71], [-10.36, 9.61, 33.63], [-12.3, 0.67, 33.09], [-3.9, 0.63, 32.72], [-6.26, 9.55, 32.21], [-1.88, 9.58, 32.13], [-8.76, 0.65, 32.24], [-14.28, 9.56, 31.58], [-10.98, 9.56, 31.01], [-1.34, 0.71, 30.21], [-8.22, 9.55, 30.27], [-3.94, 9.46, 30.22], [-6.19, 0.51, 29.52], [-13.02, 0.74, 29.45], [-15.03, 9.71, 28.88], [-9.23, 0.62, 28.42], [-11.33, 9.72, 28.52], [-3.84, 4.23, 40.86], [-2.04, 2.43, 39.95], [-7.43, 4.23, 40.05], [-5.43, 2.43, 39.48], [-13.7, 2.44, 38.97], [-11.35, 4.22, 38.74], [-0.57, 4.22, 38.57], [-8.82, 2.43, 38.55], [-3.38, 4.22, 37.97], [-6.72, 4.22, 37.22], [-1.19, 2.44, 36.54], [-9.5, 4.22, 36.63], [-13.84, 4.23, 36.48], [-11.47, 2.44, 36.07], [-4.71, 2.43, 35.7], [-2.75, 4.23, 35.22], [-8.16, 2.44, 35.05], [-13.88, 2.44, 34.44], [-6.28, 4.22, 34.32], [-0.57, 4.23, 33.71], [-10.36, 2.46, 33.55], [-12.32, 4.23, 33.08], [-3.92, 4.26, 32.68], [-6.24, 2.41, 32.23], [-1.95, 2.46, 32.16], [-8.76, 4.22, 32.17], [-14.35, 2.47, 31.57], [-10.92, 2.46, 30.78], [-1.32, 4.24, 30.17], [-8.12, 2.4, 30.17], [-3.81, 2.42, 30.0], [-6.1, 4.23, 29.71], [-13.02, 4.22, 29.28], [-15.04, 2.45, 28.7], [-9.53, 4.21, 28.77], [-11.36, 2.39, 27.92], [-3.84, 7.8, 40.86], [-2.04, 6.01, 39.95], [-7.43, 7.8, 40.05], [-5.43, 6.01, 39.48], [-13.7, 6.01, 38.97], [-11.35, 7.8, 38.74], [-0.57, 7.8, 38.57], [-8.82, 6.01, 38.55], [-3.38, 7.8, 37.97], [-6.72, 7.8, 37.22], [-1.19, 6.01, 36.54], [-9.5, 7.8, 36.63], [-13.84, 7.8, 36.48], [-11.47, 6.02, 36.07], [-4.71, 6.01, 35.7], [-2.75, 7.8, 35.22], [-8.16, 6.01, 35.05], [-13.88, 6.02, 34.44], [-6.28, 7.8, 34.32], [-0.57, 7.81, 33.71], [-10.35, 5.97, 33.55], [-12.29, 7.77, 33.17], [-3.84, 7.79, 32.8], [-6.26, 6.07, 32.21], [-1.89, 6.02, 32.13], [-8.83, 7.79, 32.25], [-14.31, 6.03, 31.49], [-10.99, 6.02, 30.75], [-1.29, 7.78, 30.12], [-8.15, 6.07, 30.17], [-3.92, 6.18, 30.09], [-6.34, 7.87, 28.85], [-13.1, 7.76, 28.91], [-15.1, 5.93, 28.6], [-9.44, 7.83, 28.48], [-11.38, 5.92, 27.83]], "largest_force_eV_per_A": 0.073}, "notes_on_the_results": {"warnings": ["La₂Hf₂O₇'s bare levels, and so the dipole, are those of its partly filled plane, and may be far from a real surface's. So may the line-up, where the crystals hardly bond."]}, "run_times": ["structure search with the learned potential PET-MAD and D3 (328 atoms): 970 s on 16 vCPUs (AMD EPYC).", "r²SCAN+rVV10 potentials and edges of a bulk crystal in our DFT code (22 atoms): 9 s on 16 vCPUs (AMD EPYC).", "HSE06 band edges of a bulk crystal in our DFT code (22 atoms): 20 s on 60 vCPUs (AMD EPYC).", "r²SCAN+rVV10 relaxation of a slab in our DFT code (328 atoms): 1,648 s on 60 vCPUs (AMD EPYC).", "r²SCAN+rVV10 single point of a slab in our DFT code (328 atoms): 1,269 s on 60 vCPUs (Intel Xeon).", "r²SCAN+rVV10 relaxation of a slab in our DFT code, 2 runs (108 to 220 atoms): 358 to 505 s each on 16 vCPUs (Intel Xeon).", "r²SCAN+rVV10 single point of a slab in our DFT code, 2 runs (108 to 220 atoms): 284 to 408 s each on 16 vCPUs (AMD EPYC, Intel Xeon)."]}